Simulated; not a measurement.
{"formula": "SrBiF5", "space_group": "Pbcm", "property": "band gap", "method": {"name": "HSE06, without phonons or spin–orbit coupling, but for the values that name the coupling", "program": "dft", "known_error": "In our tests on 56 compounds of Tl, Pb or Bi, HSE06 without spin–orbit coupling missed the measured gap by 0.5 eV on average, and was usually too wide."}, "notes": ["The change that spin–orbit coupling makes to the gap is from HSE06 made self-consistent with it.", "In our tests on 16 gaps under 4 eV, HSE06 with the coupling was 0.2 eV narrower than measured on average, and it can be 1 eV narrower in an ionic crystal.", "Coordinates of k are in the reciprocal axes of the conventional cell."], "values": {"band_gap_eV": 6.88, "gap_type": "indirect", "valence_top_at": "zone-boundary point k = (0.5, 0, 0)", "conduction_bottom_at": "Γ", "least_direct_gap_eV": 6.92, "least_direct_gap_at": "Γ", "band_gap_with_spin_orbit_eV": 6.28, "least_direct_gap_with_spin_orbit_eV": 6.31}, "structure": {"cell": {"a": 4.231, "b": 8.531, "c": 11.968}, "sites": [["Sr", "4c", 0.0194, 0.25, 0], ["Bi", "4d", 0.3783, 0.5637, 0.25], ["F", "4d", -0.0007, 0.722, 0.25], ["F", "8e", 0.0518, 0.0053, 0.6111], ["F", "8e", 0.4852, 0.7351, 0.1142]], "relaxed_in": "r²SCAN", "starting_structure": "a guess, made by putting other elements into another crystal's structure, and relaxing or resizing it with learned potentials"}, "ground_state": {"method": "r²SCAN", "program": "dft", "energy_above_hull_meV_per_atom": 34, "band_gap_eV": 5.93, "band_gap_with_spin_orbit_eV": 5.32, "magnetic_order": "none"}, "run_times": {"this_property": ["HSE06 single point with band energies (28 atoms, 20 k-points, bands at 8 k-points): 23 s on 16 vCPUs (AMD EPYC).", "HSE06 single point (28 atoms, 8 k-points): 19 s on 16 vCPUs (Intel Xeon).", "HSE06+SOC single point (28 atoms, 8 k-points): 2.6 min on 16 vCPUs (Intel Xeon).", "Together these used 54 vCPU-minutes."]}}